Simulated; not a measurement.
{"what": "One Ar atom of 25 eV hits fluorinated monoclinic HfO₂(-111), with 18.3 F per nm², along the normal, as an ion from a plasma would", "aimed_at": "a point 0.1 Å from the middle of the widest gap between the top atoms", "series": "Other records change one of the energy, the projectile, the angle, the aim and the surface.", "method": "Born–Oppenheimer dynamics on r²SCAN forces from plane-wave PAW DFT in VASP, at a cutoff of 400 eV, with the PAW files F_GW_new, Hf_sv_GW, O_GW_new and Ar_GW, the Γ point, Gaussian smearing of 0.08 eV and no dipole correction. Our script moved the atoms by velocity Verlet, with a varying time step. The slab was relaxed in r²SCAN, to forces of 0.04 eV/Å, and starts at rest, with no thermal or zero-point motion. The Ar arrives as a neutral atom with 25 eV far from the surface, and stands for an ion that has been neutralised on its way in. The atoms at the slab's back are on weak springs, with friction and a mass of at least 16 daltons, so that they take up the shock as a deep solid would. Atoms over 4.6 Å to the side of the first contact have a weaker friction, which takes up what would have spread sideways, unless the projectile has touched them or they're off their sites. Spin-polarised states are tried as atoms come loose. They're also tried every 70 steps while a bond is broken. If a trial's state is lower, and the atom or group that gains the moment is loose, that gets the difference back as motion, having been pulled back by too high a state. Otherwise the difference is lost. Whatever comes clear of the slab is taken out of the cell, and its energy is corrected for the rest of its way by calculating it and the slab apart. The run ends 60 fs after the last atom had 1 eV or was on its way out, or at a limit of time or steps. It goes on for up to 510 fs after the hardest collision while a halogen, or a projectile heavier than He, is driven in and most of the energy is potential, since it may then rebound. If a bond has changed, an atom other than H is over 2 Å from its place, or the slab has gained or lost an atom, it's then relaxed with its back held, which is a sudden quench.", "surface": "The slab was cut from the bulk crystal, with 3 trilayers, of which the lowest is held. Some of the top layer's O were each exchanged for two F, at places that were sought with the learned potential PET-MAD and ranked in r²SCAN+rVV10. That layer is an oxyfluoride, with about a quarter of the F below the surface. Its back has the same ending, which is held too. The cell is Hf₃₆O₄₈F₄₈, over 131 Å², and 10.8 Å thick. Here only 45 atoms count as its back, and the rest are free.", "known_errors": "This is one trajectory, and no yield or mean. The first collision changes smoothly with the aim and the energy, but what leaves and what damage stays can change wholly with a shift of a few tenths of an Å, as a real surface's vibrations would bring. The surface is undamaged, where one under a plasma is soon disordered. The electrons stay in their ground state, so an ion's neutralisation energy and any heating of the electrons are left out. Along the part of its path that lies no more than 1 Å outside the slab, Lindhard and Scharff's formula puts the projectile's loss to them at 2.1 eV (8% of its energy), which is only a rough guide for so slow an atom, and ignores the slab's gap, which should lessen it. The usual cells' sizes and frictions were tested with the learned potential NEP89 and a ZBL repulsion, on 780 impacts of Ar at 25 to 75 eV on 13 surfaces, against cells of about 800 to 1,500 atoms, which for the amorphous ones were wider but no deeper. The projectile's fate was the same in 97%, and the energy that it kept differed by a mean 0.4% of the impact's. Where either cell lost an atom off its top, both lost as many in about 70%. The counts of broken bonds differed by 28% of their mean. This sort of impact hasn't been checked against measurements.", "depths": "Depths count down from the host's top, which is the highest atom of its own elements in the slab at rest, outside any loose molecule, and are negative above that. Bonds are judged by distance.", "first_atoms_near_the_line_of_flight_in_r²SCAN": [{"atom": "F", "depth_Å": -0.96, "off_the_line_by_Å": 1.73, "bonded_to": "2 Hf", "its_shortest_bond_Å": 2.0, "Bader_charge_e": -0.71}, {"atom": "F", "depth_Å": -0.33, "off_the_line_by_Å": 1.85, "bonded_to": "3 Hf", "its_shortest_bond_Å": 2.05, "Bader_charge_e": -0.75}, {"atom": "Hf", "depth_Å": 0.48, "off_the_line_by_Å": 0.35, "bonded_to": "3 O and 4 F", "its_shortest_bond_Å": 1.96, "Bader_charge_e": 2.69}, {"atom": "O", "depth_Å": 0.09, "off_the_line_by_Å": 1.71, "bonded_to": "3 Hf", "its_shortest_bond_Å": 1.96, "Bader_charge_e": -1.25}], "outcome_in_r²SCAN": "The Ar is reflected, and keeps 8.23 eV (32.9% of its energy). Nothing else leaves within 181 fs. Once relaxed, atoms of the slab that have moved by over 1 Å: none. The furthest move is 0.73 Å. Bonds between its remaining atoms that are broken: 1 Hf–F. New ones: none. That is only a rearrangement, within 0.2 eV of the untouched slab's energy.", "the_trajectory_in_r²SCAN": {"fs": 181, "steps": 85, "the_projectile's_greatest_depth_Å": -1.0, "its_closest_approaches_Å": {"F": 1.92, "Hf": 1.64, "O": 2.08}, "what_came_clear": [{"what": "Ar", "through": "the top", "clear_after_fs": 92, "kinetic_energy_far_away_eV": 8.23, "degrees_from_the_normal": 19, "turned_by_degrees": 161, "cost_of_the_rest_of_its_way_when_taken_out_eV": 0.02}], "greatest_kinetic_energy_of_one_of_the_slab's_atoms_eV": {"O": {"in_the_trajectory": 0.76, "from_a_head-on_collision_of_two_free_atoms": 20.42}, "Hf": {"in_the_trajectory": 6.86, "from_a_head-on_collision_of_two_free_atoms": 14.94}, "F": {"in_the_trajectory": 2.7, "from_a_head-on_collision_of_two_free_atoms": 21.84}}, "where_the_energy_is_at_the_end_eV": {"the_motion_of_all_that_left": 8.23, "the_motion_of_all_that_stayed": 7.39, "potential_energy": 7.61, "taken_up_by_friction": 2.16, "lost_by_the_total's_error": -0.38}, "some_steps": {"columns": ["fs", "the projectile's depth, Å", "its kinetic energy, eV", "its nearest atom, Å", "the slab's kinetic energy, eV", "the potential energy, eV"], "rows": [[1.2, -3.9, 25.03, "F 3.41", 0.0, -0.03], [7.1, -3.25, 25.01, "F 2.87", 0.0, -0.01], [13.0, -2.6, 24.61, "F 2.40", 0.01, 0.38], [19.1, -1.95, 22.63, "F 2.06", 0.19, 2.18], [25.6, -1.32, 14.29, "Hf 1.85", 1.33, 9.34], [30.4, -1.03, 3.56, "Hf 1.64", 3.7, 17.91], [39.0, -1.18, 8.95, "F 2.09", 8.63, 7.46], [48.8, -1.67, 8.39, "F 1.94", 9.6, 7.16], [59.2, -2.26, 8.23, "F 2.39", 9.15, 7.76], [69.4, -2.87, 8.3, "F 2.95", 6.71, 10.14], [79.7, -3.49, 8.27, "F 3.36", 7.09, 9.67], [90.0, -4.1, 8.25, "F 3.75", 7.37, 9.25], [132.7, null, null, null, 6.64, 9.41], [174.6, null, null, null, 7.57, 7.56]]}}, "the_hardest_collision": {"about": "The step with the greatest force on the projectile, before anything had left. Its potential energy counts from the slab at rest and the projectile far away, and is a single point in each method on r²SCAN's structures.", "fs": 30.4, "depth_Å": -1.03, "nearest_atom": "Hf", "distance_Å": 1.64, "r²SCAN_force_eV_per_Å": 59.5, "the_projectile's_kinetic_energy_eV": 3.56, "potential_energy_eV": {"r²SCAN": 17.91, "r²SCAN+rVV10": 17.68, "PBEsol": 17.16, "RPBE": 18.93}, "the_methods'_spread": "1.77 eV, which is 7% of the impact's energy"}, "afterwards": {"about": "The slab was relaxed in r²SCAN to forces of 0.04 eV/Å, which can leave a few tenths of an eV of strain. The lasting energy is that of this slab, and of each atom or group that was taken out, relaxed and at rest, over the untouched slab's and the free projectile's. The other methods' are single points on r²SCAN's structures.", "lasting_energy_eV (negative is downhill)": {"r²SCAN": -0.01, "r²SCAN+rVV10": 0.02, "PBEsol": 0.01, "RPBE": -0.12}, "methods_on_its_sign": "too near zero to tell"}, "starting_structure": {"about": "36 atoms at and beneath the first contact, relaxed in r²SCAN. All places are in Cartesian Å, with x and y from the aim, and z from the host's top. The line of flight crosses x = y = 0 at z = 0.00.", "cell": [[11.87, 0.0, 0.0], [-4.945, 11.033, 0.0], [0.0, 0.0, 24.8]], "r²SCAN_gap_on_these_k-points_eV": 5.22, "atoms": ["F 1.06 4.06 1.78", "F 0.40 -3.29 1.78", "F -2.35 0.99 1.19", "F 3.25 -2.68 1.19", "F 1.63 -0.59 0.96", "F -1.40 3.60 0.89", "F 4.21 -0.08 0.89", "F -2.06 -3.76 0.89", "F 2.48 2.37 0.64", "F -3.79 -1.31 0.64", "F -0.89 -1.62 0.33", "Hf 0.72 3.54 0.00", "Hf 0.06 -3.81 0.00", "O -0.11 1.71 -0.09", "Hf -2.20 2.15 -0.29", "Hf 3.40 -1.53 -0.30", "Hf 0.31 -0.16 -0.48", "F -4.24 1.45 -0.72", "F 1.37 -2.23 -0.73", "Hf -2.65 -1.68 -0.98", "Hf 3.62 2.00 -0.98", "F 2.30 0.29 -1.08", "O -1.76 0.18 -1.21", "O -1.50 -3.41 -1.43", "O -0.84 3.94 -1.43", "O 1.87 2.79 -1.71", "O -4.40 -0.89 -1.71", "O 0.31 -0.57 -2.42", "O -2.49 2.14 -2.73", "O 3.12 -1.54 -2.73", "O -2.36 -1.59 -3.07", "Hf -1.39 0.37 -3.35", "O -0.10 1.92 -3.54", "O 0.08 -3.02 -3.78", "Hf 1.38 -1.47 -3.97", "O 2.35 0.49 -4.25"]}, "run_times": ["r²SCAN relaxation in VASP (132 atoms): 1,731 s on 32 vCPUs (AMD EPYC).", "single points of a free atom or molecule in VASP, in several spin states (r²SCAN), 2 runs (1 atoms): 32 to 34 s each on 16 vCPUs (AMD EPYC, Intel Xeon).", "a leg of a r²SCAN trajectory in VASP, 2 runs (133 atoms): 1,735 to 7,548 s each on 32 vCPUs (AMD EPYC).", "single points in VASP (r²SCAN, r²SCAN+rVV10, PBEsol, RPBE), 3 runs (132 to 133 atoms): 383 to 568 s each on 32 vCPUs (AMD EPYC).", "single points of a free atom or molecule in VASP, in several spin states (r²SCAN, r²SCAN+rVV10, PBEsol, RPBE) (1 atoms): 54 s on 16 vCPUs (AMD EPYC).", "r²SCAN relaxation in VASP, after an impact (132 atoms): 3,211 s on 32 vCPUs (Intel Xeon).", "r²SCAN single point in VASP, with Bader's charges by critic2 (132 atoms): 262 s on 32 vCPUs (AMD EPYC).", "PBEsol relaxation in VASP (132 atoms): 519 s on 32 vCPUs (AMD EPYC).", "single points of a free atom or molecule in VASP, in several spin states (PBEsol) (1 atoms): 13 s on 16 vCPUs (AMD EPYC).", "a leg of a PBEsol trajectory in VASP (133 atoms): 4,371 s on 32 vCPUs (AMD EPYC).", "PBEsol relaxation in VASP, after an impact (132 atoms): 2,309 s on 32 vCPUs (Intel Xeon).", "RPBE relaxation in VASP (132 atoms): 3,435 s on 32 vCPUs (AMD EPYC).", "single points of a free atom or molecule in VASP, in several spin states (RPBE) (1 atoms): 24 s on 16 vCPUs (AMD EPYC).", "a leg of a RPBE trajectory in VASP (133 atoms): 5,008 s on 32 vCPUs (AMD EPYC).", "RPBE relaxation in VASP, after an impact (132 atoms): 1,237 s on 32 vCPUs (AMD EPYC).", "single point in VASP (r²SCAN), 2 runs (132 to 133 atoms): 323 to 528 s each on 32 vCPUs (AMD EPYC, Intel Xeon)."]}